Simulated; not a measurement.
{"material": "P2₁/m ZrTe₃(001) on Pnma ScAlO₃(100)", "family": "metals on semiconductors and insulators", "design": {"substrate": "ScAlO3", "film": "ZrTe3", "fit": 1}, "method": "One abrupt interface between two stoichiometric slabs in vacuum, at 0 K, with the film strained to the substrate. Indices are on the axes of each space group's standard setting. Each crystal was relaxed beforehand in r²SCAN+rVV10 in VASP. The learned potential PET-MAD ranked its faces and endings, and with D3 chose the arrangement, and but for magnetic metals and some other magnets set the film's thinning and inner displacements and each slab's far face, which DFT holds as they are. r²SCAN+rVV10 in our DFT code (PAW, 480 eV, dipole correction) relaxed up to 6 Å on each side of the interface, and the same atoms of each slab alone, for up to three pairs of endings. The values are those of the pair with the highest work of separation less the cost of its two cuts, which is the potential's less what the bare slabs gain in DFT. Band edges are those of the unstrained bulk crystals in HSE06, plus any spin–orbit shift from r²SCAN in VASP, lined up by the atoms' potentials in each slab's middle, and followed to the interface along any field there.", "check_against_measurements": {"summary": "The barriers were compared with published measurements on 249 pairs, whatever face was measured and with a pair's two barriers related by its measured gap, and were 0.45 eV off for electrons and 0.53 for holes (root mean square), with the largest misses on wide gaps. Their differences between two substrates under one metal beat predicting none, though for electrons only narrowly without the gaps of over 5 eV, but those between two metals on one substrate didn't: they were 0.44 eV off against 0.38, though 70% of those measured at 0.2 eV or more had the right sign. The works were compared with those of 62 pairs, mostly from liquid drops on ceramics or glass and then raised by 28% (the median by which the solid metals' calculated surface energies exceed their liquids' measured surface tensions), and were 0.76 J/m² too high on average, most of all on nitrides, SiC and diamond, and their differences were worse than predicting none (1.04 against 0.54 J/m²). The dipole is unchecked. Where two metals' barriers were calculated to differ by 0.65 eV or more, the measured difference was typically a third of that, so a ranking of metals is the calculation's, and may not hold in real contacts. The 25 electron barriers that were calculated at 0.6 eV or less, with 1.5 eV or more for holes, were 0.5 eV too low on average. About a fifth of the library was added after this comparison: most of its magnets, ordered alloys and semimetals, every crystal of over 24 atoms, and those with Pr, Nd or a noble gas. Eleven electron barriers with those metals, seven of them Cr's, were then 0.77 eV off, or 0.43 without Cr on BN, which was 2.2 eV too low. Three more were stopped unfinished.", "properties": {"electron barrier": {"bar": "missed, with an error in a change of substrate of 0.63 eV, against a bar of 0.40 and 1.31 for predicting no change", "least_change_taken_as_resolved": "0.65 eV"}, "hole barrier": {"bar": "missed, with an error in a change of substrate of 0.80 eV, against a bar of 0.40 and 1.71 for predicting no change", "least_change_taken_as_resolved": "0.8 eV"}}, "failed": {"a barrier's change between two metals on one substrate": "an error of 0.44 eV, against a bar of 0.40 and 0.38 for predicting no change", "work of separation": "an error in a change of 1.04 J/m², against a bar of 0.45 and 0.54 for predicting no change"}}, "known_limit": "Against measurements of liquid metals on crystals with a gap, this method's works of separation did worse than predicting no change. They are those of ideal, clean faces, and can be many times the measured ones, above all on diamond, SiC and nitrides.", "warnings": ["Nothing tests how far the two crystals would react in time, or whether this interface could be grown. Other faces, endings or oxygen contents can give very different values."], "substrate": {"formula": "ScAlO3", "space_group": "Pnma", "lattice_lengths_A": [5.224, 7.183, 4.926], "face": "(100)", "cells_in_the_ending": 1, "outer_planes_before_relaxing": "O₂, ScO at 0.7 Å, Al₂O at 1.1 Å, Sc at 1.4 Å", "on_the_relaxed_bare_face": "each element's outermost atom lies at a depth of 0.0 Å for O, 0.6 Å for Sc and 0.9 Å for Al", "hse06_gap_eV": 6.54, "r2scan_rvv10_gap_without_spin_orbit_coupling_eV": 5.15, "spin_orbit_coupling_included": false, "bare_ionisation_energy_eV": 7.92, "bare_electron_affinity_eV": 1.39}, "film": {"formula": "ZrTe3", "space_group": "P2_1/m", "lattice_lengths_A": [5.916, 3.972, 10.22], "face": "(001)", "cells_in_the_ending": 1, "outer_planes_before_relaxing": "Te₂, Zr at 1.7 Å, Te at 2.9 Å", "on_the_relaxed_bare_face": "each element's outermost atom lies at a depth of 0.0 Å for Te and 1.7 Å for Zr", "note": "The lattice lengths are the unstrained crystal's, and the bare levels the strained film's.", "bare_work_function_eV": 5.05}, "fit": "3 cells of ZrTe₃(001) on 2 of ScAlO₃(100), with [1-10] along [010], in 70.8 Å² and 188 atoms; the film is strained by +2.8% and −2.3% in the plane and −0.3% along its normal", "values": {"electron_barrier_eV": 4.08, "hole_barrier_eV": 2.45, "work_of_separation_J_per_m2": 0.47, "shortest_distance_across_A": 2.98, "interface_dipole_eV": -0.42}, "standard_errors": {}, "definitions": {"electron_barrier_eV": "The substrate's conduction edge less the Fermi level.", "hole_barrier_eV": "The Fermi level less the substrate's valence edge.", "work_of_separation_J_per_m2": "The energy to part the interface into two relaxed slabs, with the film still strained.", "shortest_distance_across_A": "The shortest distance between an atom of the substrate and one of the film.", "interface_dipole_eV": "How far joining raises the film's levels against the substrate's, from where a common vacuum level puts them."}, "search": ["the learned potential PET-MAD, with D3's dispersion, relaxed 32 placings, and has a work of separation of 0.53 J/m² for this one", "ScAlO₃ ends, before relaxing and in one cell of its face, in O₂, ScO at 0.7 Å, Al₂O at 1.1 Å, Sc at 1.4 Å", "ZrTe₃ ends, before relaxing and in one cell of its face, in Te₂, Zr at 1.7 Å, Te at 2.9 Å"], "other_endings": [], "bonding": "shortest distance across 2.98 Å (Te–O, the film's atom first); contacts within 1.17 times their covalent radii and 0.7 Å of both atoms' shortest: Te–Sc 2.8 per nm² at 3.17–3.22 Å", "structure": {"cell_A": [[0.0, 7.183, 0.0], [-9.851, 0.0, 0.0], [0.0, 0.0, 50.4]], "symbols": "O O Sc O Al Al O Sc O O O O Sc O Al Al O Sc O O O O Sc O Al Al O Sc O O O O Sc O Al Al O Sc O O O O Sc O Al Al O Sc O O O O Sc O Al Al O Sc O O O O Sc O Al Al O Sc O O O O Sc O Al Al O Sc O O O O Sc O Al Al O Sc O O O O Sc O Al Al O Sc O O O O Sc O Al Al O Sc O O O O Sc O Al Al O Sc O O O O Sc O Al Al O Sc O O O O Sc O Al Al O Sc O O Te Te Zr Te Te Zr Te Te Te Te Zr Te Te Zr Te Te Te Te Zr Te Te Zr Te Te Te Te Zr Te Te Zr Te Te Te Te Zr Te Te Zr Te Te Te Te Zr Te Te Zr Te Te", "substrate_atoms": 140, "positions_from_the_learned_potential_A": [[-1.66, 3.43, 6.82], [-1.66, 0.16, 6.82], [-2.31, 5.39, 7.42], [-4.39, 1.8, 7.35], [-5.03, 0.12, 7.77], [-5.03, 3.47, 7.77], [-0.35, 5.39, 7.74], [-2.44, 1.8, 7.82], [-3.45, 4.02, 8.66], [-3.45, 6.75, 8.66], [-0.92, 3.17, 9.34], [-0.92, 0.42, 9.34], [-4.77, 5.39, 9.91], [-3.07, 1.8, 10.0], [-2.48, 0.03, 10.26], [-2.48, 3.56, 10.26], [-1.88, 5.39, 10.43], [-0.1, 1.8, 10.67], [-3.97, 4.04, 11.3], [-3.97, 6.74, 11.3], [-1.52, 3.16, 11.87], [-1.52, 0.43, 11.87], [-2.57, 5.39, 12.52], [-4.34, 1.8, 12.66], [-4.93, 0.0, 12.89], [-4.93, 3.59, 12.89], [-0.59, 5.39, 13.11], [-2.36, 1.8, 13.25], [-3.4, 4.03, 13.9], [-3.4, 6.75, 13.9], [-0.94, 3.16, 14.48], [-0.94, 0.43, 14.48], [-4.82, 5.39, 15.13], [-3.05, 1.8, 15.27], [-2.46, 0.0, 15.5], [-2.46, 3.59, 15.5], [-1.88, 5.39, 15.72], [-0.1, 1.8, 15.86], [-3.98, 4.03, 16.52], [-3.98, 6.75, 16.52], [-1.52, 3.16, 17.09], [-1.52, 0.43, 17.09], [-2.57, 5.39, 17.74], [-4.34, 1.8, 17.88], [-4.93, 0.0, 18.11], [-4.93, 3.59, 18.11], [-0.59, 5.39, 18.33], [-2.36, 1.8, 18.47], [-3.4, 4.03, 19.13], [-3.4, 6.75, 19.13], [-0.96, 3.14, 19.69], [-0.95, 0.44, 19.7], [-4.83, 5.39, 20.33], [-3.04, 1.79, 20.55], [-2.45, 7.16, 20.74], [-2.45, 3.61, 20.74], [-1.86, 5.39, 20.99], [-0.14, 1.8, 21.1], [-4.03, 4.0, 21.63], [-4.0, 6.75, 21.67], [-1.49, 3.15, 22.35], [-1.49, 0.44, 22.36], [-2.49, 5.43, 23.13], [-4.54, 1.8, 23.25], [-4.83, 7.08, 23.25], [-4.84, 3.72, 23.21], [-0.55, 5.39, 23.64], [-2.58, 1.8, 23.65], [-3.29, 3.82, 24.13], [-3.26, 7.01, 24.19], [-6.59, 3.43, 6.82], [-6.59, 0.16, 6.82], [-7.24, 5.39, 7.42], [-9.31, 1.8, 7.35], [-0.1, 0.12, 7.77], [-0.1, 3.47, 7.77], [-5.28, 5.39, 7.74], [-7.37, 1.8, 7.82], [-8.37, 4.02, 8.66], [-8.37, 6.75, 8.66], [-5.85, 3.17, 9.34], [-5.85, 0.42, 9.34], [-9.7, 5.39, 9.91], [-8.0, 1.8, 10.0], [-7.4, 0.03, 10.26], [-7.4, 3.56, 10.26], [-6.81, 5.39, 10.43], [-5.03, 1.8, 10.67], [-8.89, 4.04, 11.3], [-8.89, 6.74, 11.3], [-6.45, 3.16, 11.87], [-6.45, 0.43, 11.87], [-7.49, 5.39, 12.52], [-9.27, 1.8, 12.66], [0.0, 0.0, 12.89], [0.0, 3.59, 12.89], [-5.51, 5.39, 13.11], [-7.28, 1.8, 13.25], [-8.33, 4.03, 13.9], [-8.33, 6.75, 13.9], [-5.87, 3.16, 14.48], [-5.87, 0.43, 14.48], [-9.75, 5.39, 15.13], [-7.97, 1.8, 15.27], [-7.39, 0.0, 15.5], [-7.39, 3.59, 15.5], [-6.8, 5.39, 15.72], [-5.03, 1.8, 15.86], [-8.91, 4.03, 16.52], [-8.91, 6.75, 16.52], [-6.45, 3.16, 17.09], [-6.45, 0.43, 17.09], [-7.49, 5.39, 17.74], [-9.27, 1.8, 17.88], [0.0, 0.0, 18.11], [0.0, 3.59, 18.11], [-5.51, 5.39, 18.33], [-7.28, 1.8, 18.47], [-8.33, 4.03, 19.13], [-8.33, 6.75, 19.13], [-5.89, 3.14, 19.69], [-5.88, 0.44, 19.7], [-9.75, 5.39, 20.33], [-7.97, 1.79, 20.55], [-7.38, 7.16, 20.74], [-7.38, 3.61, 20.74], [-6.78, 5.39, 20.99], [-5.07, 1.8, 21.1], [-8.94, 4.01, 21.64], [-8.93, 6.76, 21.66], [-6.42, 3.15, 22.35], [-6.41, 0.44, 22.35], [-7.41, 5.41, 23.13], [-9.47, 1.8, 23.25], [-9.75, 7.08, 23.24], [-9.76, 3.71, 23.21], [-5.48, 5.39, 23.64], [-7.5, 1.79, 23.65], [-8.22, 3.8, 24.15], [-8.19, 6.99, 24.17], [-7.79, 0.15, 43.58], [-9.4, 2.43, 43.51], [-6.94, 2.47, 41.89], [-8.59, 4.87, 40.71], [-8.58, 1.27, 39.7], [-0.38, 3.67, 38.53], [-7.78, 3.71, 36.89], [-6.07, 1.2, 36.8], [-8.57, 1.27, 33.52], [-0.31, 3.54, 33.43], [-7.71, 3.58, 31.8], [-6.07, 1.2, 30.61], [-9.35, 2.39, 29.61], [-7.73, 0.01, 28.44], [-8.53, 4.86, 26.89], [-6.87, 2.35, 26.69], [-4.51, 2.55, 43.58], [-6.12, 4.82, 43.51], [-3.66, 4.86, 41.89], [-5.31, 0.09, 40.71], [-5.3, 3.67, 39.7], [-6.95, 6.06, 38.53], [-4.5, 6.1, 36.89], [-2.78, 3.6, 36.8], [-5.28, 3.66, 33.52], [-6.88, 5.94, 33.43], [-4.42, 5.98, 31.8], [-2.79, 3.56, 30.62], [-6.07, 4.78, 29.6], [-4.42, 2.38, 28.42], [-5.27, 0.03, 26.77], [-3.58, 4.75, 26.92], [-1.22, 4.94, 43.58], [-2.84, 0.03, 43.51], [-0.38, 0.08, 41.89], [-2.02, 2.48, 40.71], [-2.02, 6.06, 39.7], [-3.66, 1.27, 38.53], [-1.21, 1.31, 36.89], [-9.35, 5.99, 36.8], [-2.0, 6.06, 33.52], [-3.59, 1.15, 33.43], [-1.14, 1.19, 31.8], [-9.35, 5.99, 30.65], [-2.78, 7.18, 29.62], [-1.13, 4.8, 28.46], [-1.95, 2.43, 26.73], [-0.33, 7.1, 26.78]], "relaxed_positions_A": [[-1.66, 3.43, 6.82], [-1.66, 0.16, 6.82], [-2.31, 5.39, 7.42], [-4.39, 1.8, 7.35], [-5.03, 0.12, 7.77], [-5.03, 3.47, 7.77], [-0.35, 5.39, 7.74], [-2.44, 1.8, 7.82], [-3.45, 4.02, 8.66], [-3.45, 6.75, 8.66], [-0.92, 3.17, 9.34], [-0.92, 0.42, 9.34], [-4.77, 5.39, 9.91], [-3.07, 1.8, 10.0], [-2.48, 0.03, 10.26], [-2.48, 3.56, 10.26], [-1.88, 5.39, 10.43], [-0.1, 1.8, 10.67], [-3.97, 4.04, 11.3], [-3.97, 6.74, 11.3], [-1.52, 3.16, 11.87], [-1.52, 0.43, 11.87], [-2.57, 5.39, 12.52], [-4.34, 1.8, 12.66], [-4.93, 0.0, 12.89], [-4.93, 3.59, 12.89], [-0.59, 5.39, 13.11], [-2.36, 1.8, 13.25], [-3.4, 4.03, 13.9], [-3.4, 6.75, 13.9], [-0.94, 3.16, 14.48], [-0.94, 0.43, 14.48], [-4.82, 5.39, 15.13], [-3.05, 1.8, 15.27], [-2.46, 0.0, 15.5], [-2.46, 3.59, 15.5], [-1.88, 5.39, 15.72], [-0.1, 1.8, 15.86], [-3.98, 4.03, 16.52], [-3.98, 6.75, 16.52], [-1.52, 3.16, 17.09], [-1.52, 0.43, 17.09], [-2.57, 5.39, 17.74], [-4.34, 1.8, 17.88], [-4.93, 0.0, 18.11], [-4.93, 3.59, 18.11], [-0.59, 5.39, 18.33], [-2.36, 1.8, 18.47], [-3.4, 4.03, 19.13], [-3.4, 6.75, 19.13], [-0.96, 3.14, 19.7], [-0.95, 0.44, 19.7], [-4.83, 5.39, 20.32], [-3.05, 1.79, 20.55], [-2.45, 7.16, 20.74], [-2.46, 3.61, 20.74], [-1.86, 5.39, 20.99], [-0.14, 1.8, 21.1], [-4.02, 4.0, 21.64], [-4.0, 6.75, 21.68], [-1.5, 3.16, 22.35], [-1.49, 0.43, 22.35], [-2.5, 5.42, 23.13], [-4.56, 1.8, 23.25], [-4.83, 7.08, 23.24], [-4.84, 3.72, 23.21], [-0.55, 5.39, 23.64], [-2.59, 1.81, 23.65], [-3.3, 3.81, 24.14], [-3.27, 7.02, 24.19], [-6.59, 3.43, 6.82], [-6.59, 0.16, 6.82], [-7.24, 5.39, 7.42], [-9.31, 1.8, 7.35], [-0.1, 0.12, 7.77], [-0.1, 3.47, 7.77], [-5.28, 5.39, 7.74], [-7.37, 1.8, 7.82], [-8.37, 4.02, 8.66], [-8.37, 6.75, 8.66], [-5.85, 3.17, 9.34], [-5.85, 0.42, 9.34], [-9.7, 5.39, 9.91], [-8.0, 1.8, 10.0], [-7.4, 0.03, 10.26], [-7.4, 3.56, 10.26], [-6.81, 5.39, 10.43], [-5.03, 1.8, 10.67], [-8.89, 4.04, 11.3], [-8.89, 6.74, 11.3], [-6.45, 3.16, 11.87], [-6.45, 0.43, 11.87], [-7.49, 5.39, 12.52], [-9.27, 1.8, 12.66], [0.0, 0.0, 12.89], [0.0, 3.59, 12.89], [-5.51, 5.39, 13.11], [-7.28, 1.8, 13.25], [-8.33, 4.03, 13.9], [-8.33, 6.75, 13.9], [-5.87, 3.16, 14.48], [-5.87, 0.43, 14.48], [-9.75, 5.39, 15.13], [-7.97, 1.8, 15.27], [-7.39, 0.0, 15.5], [-7.39, 3.59, 15.5], [-6.8, 5.39, 15.72], [-5.03, 1.8, 15.86], [-8.91, 4.03, 16.52], [-8.91, 6.75, 16.52], [-6.45, 3.16, 17.09], [-6.45, 0.43, 17.09], [-7.49, 5.39, 17.74], [-9.27, 1.8, 17.88], [0.0, 0.0, 18.11], [0.0, 3.59, 18.11], [-5.51, 5.39, 18.33], [-7.28, 1.8, 18.47], [-8.33, 4.03, 19.13], [-8.33, 6.75, 19.13], [-5.89, 3.14, 19.7], [-5.88, 0.44, 19.7], [-9.75, 5.39, 20.32], [-7.97, 1.79, 20.55], [-7.38, 7.16, 20.74], [-7.38, 3.61, 20.74], [-6.78, 5.39, 20.99], [-5.07, 1.8, 21.1], [-8.94, 4.01, 21.64], [-8.93, 6.76, 21.67], [-6.42, 3.16, 22.35], [-6.41, 0.44, 22.35], [-7.42, 5.41, 23.13], [-9.49, 1.8, 23.25], [-9.76, 7.08, 23.24], [-9.77, 3.71, 23.21], [-5.48, 5.39, 23.65], [-7.52, 1.8, 23.65], [-8.23, 3.79, 24.15], [-8.19, 7.01, 24.17], [-7.76, 0.14, 43.66], [-9.38, 2.42, 43.59], [-6.91, 2.46, 41.97], [-8.56, 4.86, 40.79], [-8.55, 1.26, 39.77], [-0.35, 3.66, 38.61], [-7.75, 3.69, 36.97], [-6.04, 1.19, 36.88], [-8.54, 1.26, 33.59], [-0.28, 3.53, 33.51], [-7.68, 3.57, 31.87], [-6.04, 1.2, 30.69], [-9.32, 2.37, 29.69], [-7.7, -0.01, 28.54], [-8.48, 4.84, 26.99], [-6.83, 2.32, 26.71], [-4.48, 2.54, 43.66], [-6.09, 4.81, 43.59], [-3.63, 4.85, 41.97], [-5.28, 0.07, 40.79], [-5.27, 3.66, 39.77], [-6.92, 6.05, 38.61], [-4.47, 6.09, 36.97], [-2.75, 3.59, 36.88], [-5.25, 3.65, 33.59], [-6.85, 5.93, 33.51], [-4.39, 5.97, 31.87], [-2.75, 3.55, 30.71], [-6.04, 4.76, 29.7], [-4.38, 2.37, 28.51], [-5.25, 0.02, 26.86], [-3.54, 4.7, 26.97], [-1.19, 4.93, 43.66], [-2.81, 0.02, 43.59], [-0.35, 0.07, 41.97], [-1.99, 2.47, 40.79], [-1.99, 6.05, 39.77], [-3.63, 1.26, 38.61], [-1.19, 1.3, 36.97], [-9.32, 5.98, 36.88], [-1.97, 6.05, 33.59], [-3.56, 1.14, 33.51], [-1.11, 1.18, 31.87], [-9.32, 5.98, 30.73], [-2.74, 7.17, 29.7], [-1.1, 4.77, 28.56], [-1.92, 2.43, 26.73], [-0.29, 7.05, 26.83]], "largest_force_eV_per_A": 0.024}, "run_times": ["structure search with the learned potential PET-MAD and D3 (188 atoms): 330 s on 16 vCPUs (AMD EPYC).", "r²SCAN+rVV10 potentials and edges of a bulk crystal in our DFT code (20 atoms): 5 s on 16 vCPUs (AMD EPYC).", "HSE06 band edges of a bulk crystal in our DFT code (20 atoms): 11 s on 16 vCPUs (AMD EPYC).", "r²SCAN+rVV10 relaxation of a slab in our DFT code, 3 runs (48 to 188 atoms): 39 to 335 s each on 16 vCPUs (AMD EPYC).", "r²SCAN+rVV10 single point of a slab in our DFT code (188 atoms): 248 s on 60 vCPUs (AMD EPYC).", "r²SCAN+rVV10 single point of a slab in our DFT code, 2 runs (48 to 140 atoms): 71 to 204 s each on 16 vCPUs (AMD EPYC, Intel Xeon)."]}